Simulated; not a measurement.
{"formula": "Ti8Pd3Ag", "space_group": "P4/mmm", "property": "plasma frequency and Fermi velocity", "method": {"name": "r²SCAN", "program": "The DFT code and BoltzTraP2 26.3.1", "known_error": "In our tests on 28 metals, its plasma frequencies missed the measured ones by 13% in the median and were mostly too high, most of all in the magnets Fe and FeSn, at 1.7 and 2.6 times the measured."}, "notes": ["BoltzTraP2 interpolated the bands from 288 irreducible k-points. The sums over the Fermi surface are at 300 K, without spin–orbit coupling. The plasma frequency is Drude's, unscreened. All electrons are taken to have one mean free path λ, which isn't calculated. Correlations that make electrons heavier are left out."], "values": {"plasma_frequency_eV": 3.83, "rms_fermi_velocity_1e5_m_per_s": 3.9, "resistivity_times_mean_free_path_1e-16_ohm_m2": 13.8, "lowest_plasma_frequency_eV": 2.79, "highest_plasma_frequency_eV": 4.26, "resistivity_times_mean_free_path_along_best_axis_1e-16_ohm_m2": 11.1, "resistivity_times_mean_free_path_along_worst_axis_1e-16_ohm_m2": 27.3}, "structure": {"cell": {"a": 3.072, "c": 20.675}, "sites": [["Ti", "2g", 0, 0, 0.1637], ["Ti", "2g", 0, 0, 0.3238], ["Ti", "2h", 0.5, 0.5, 0.08], ["Ti", "2h", 0.5, 0.5, 0.4087], ["Pd", "1a", 0, 0, 0], ["Pd", "2h", 0.5, 0.5, 0.2439], ["Ag", "1b", 0, 0, 0.5]], "relaxed_in": "r²SCAN", "starting_structure": "a guess, made by putting other elements into another crystal's structure, and relaxing or resizing it with learned potentials"}, "ground_state": {"method": "r²SCAN", "program": "dft", "energy_above_hull_meV_per_atom": 7, "magnetic_order": "none"}, "notes_on_the_results": {"notes": ["The plasma frequency is 4.26 eV in the ab plane and 2.79 along c, with a root mean square of 3.83. On their own k-mesh, these sums have 0.60 states per eV and atom at the Fermi level.", "The resistivity times λ is 11.1 × 10⁻¹⁶ Ω m² in the ab plane and 27.3 along c, with a harmonic mean of 13.8."]}, "run_times": {"this_property": ["r²SCAN single point with band energies (12 atoms, 242 k-points, bands at 63 k-points): 46 s on 4 vCPUs (Intel Xeon).", "r²SCAN single point with band energies, 4 runs (12 atoms, 242 k-points): from 12 s (bands at 288 k-points) to 22 s (bands at 320 k-points) on 16 vCPUs, summing to 64 s.", "BoltzTraP2, band interpolation and Boltzmann transport, 3 runs (12 atoms, 10 bands): from 5 s (126 irreducible k-points) to 6 s (288 irreducible k-points) on 4 vCPUs (AMD EPYC), summing to 17 s.", "Together these used 21 vCPU-minutes."]}}